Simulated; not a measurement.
{"title": "Ordered monolayers of R–COOH (R = biphenyl-4-yl) on bare Rh(111)", "method": "Plane-wave PAW DFT in VASP 6.6.1, at 0 K with no vibrations. rev-vdW-DF2 relaxed the structures, and r²SCAN+rVV10, optB88-vdW and BEEF-vdW are single points on those. The three vdW-DFs use VASP's recommended PAW datasets at 500 eV, and r²SCAN+rVV10 harder ones at 600 eV. The single points have real-space projectors, a dipole correction and on a metal a finer mesh of k-points than the relaxations. Smearing is Gaussian, of 0.15 eV on a metal and otherwise 0.03, and energies are extrapolated to none. At each density, rigid molecules with extended chains were packed from random starts, the learned potential PET-MAD-S with D3 relaxed and varied the best of those, and DFT relaxed the lowest few. The free molecule is the lowest of up to four conformers, with its chain extended.", "known_errors": "This kind of calculation missed our marks against measured monolayers, each of which was compared at its measured density, or else at the one with the lowest energy per molecule. For 33 layers the change of work function was off by 0.5 to 0.6 eV (69 to 87%, by the functional), mostly too negative, which is about as poor as guessing one value. Only 8 of those were measured from a clean face, and there rev-vdW-DF2 was off by 0.4 eV (56%). The tilts of 22 were off by 23° (109%), mostly too large. The thicknesses of 13 were off by 18%, and the densities of 18 by 19%, both mostly too small. The energies are unchecked. A second, harder search of 55 random layers found a packing over 0.1 eV lower for 3 of them, by up to 0.3 eV (16%). It moved their changes of work function, which depend strongly on the packing, by about 0.14 eV (12%) on average, and by up to 1.6 eV. Finer k-points moved 16 layers' energies by at most 0.02 eV (0.3% on average). The layer is a perfect crystal with at most three molecules in its cell, on a flat face. So small a cell can space the heads unevenly, which overstates a layer's crowding. A real layer has disordered chains, domains and pinholes, and may rebuild the face, as thiolates do on Cu, Ag and Au by binding adatoms. The search started from the stated form of the head, with acidic protons free to move, so another form may be lower. No barrier to forming the layer, or to its falling apart, was calculated. The energies leave out the entropy that a gas loses on binding, and any solvent, so they don't by themselves say which density forms. ", "face": {"name": "bare Rh(111)", "made": "The slab was cut from the bulk crystal, with 4 atomic layers. The lowest 2 are held at the bulk's places. It keeps the lattice constants of r²SCAN+rVV10, and was relaxed again in each layer's own cell.", "caveat": "In r²SCAN+rVV10 this slab is slightly lower with weak magnetic moments, which are probably an artefact of the functional."}, "molecule": {"formula": "C₁₃H₁₀O₂", "smiles": "OC(=O)c1ccc(cc1)c1ccccc1", "R": "biphenyl-4-yl"}, "equation": "R–COOH → RCOO* + ½ H₂", "notation": "* marks what is on the face, and a negative energy is downhill from the clean face and the gas. A tilt is from the face's normal, and the thickness runs from the clean face's highest atom to each molecule's highest, both other than H, and is averaged over the cell's molecules. The change of work function is that of the vacuum level over the face, against that under the slab.", "layers": [{"molecules_per_nm²": 4.6, "area_per_molecule_Å²": 21.7, "molecules_in_the_cell": 2, "k_points": "7×7", "energy_of_the_equation_per_molecule_eV": {"rev-vdW-DF2": -1.51, "r²SCAN+rVV10": -1.74, "optB88-vdW": -1.87, "BEEF-vdW": -0.97}, "energy_per_area_in_rev-vdW-DF2_eV_per_nm²": -6.9, "change_of_work_function_eV": {"rev-vdW-DF2": -1.95, "r²SCAN+rVV10": -1.9, "optB88-vdW": -1.9, "BEEF-vdW": -1.76}, "work_function_of_the_clean_slab_eV": {"rev-vdW-DF2": 5.46, "r²SCAN+rVV10": 5.25, "optB88-vdW": 5.46, "BEEF-vdW": 5.36}, "tilt_of_each_tail_degrees": [1, 1], "thickness_Å": 11.3, "each_molecule's_bonds_to_the_face_Å": ["O–Rh 2.09, O–Rh 2.10", "O–Rh 2.07, O–Rh 2.07"], "packings_relaxed_with_the_potential": 80, "DFT's_other_packings_above_it_eV_per_molecule": [0.01]}, {"molecules_per_nm²": 4.02, "area_per_molecule_Å²": 24.9, "molecules_in_the_cell": 2, "k_points": "6×6", "energy_of_the_equation_per_molecule_eV": {"rev-vdW-DF2": -1.5, "r²SCAN+rVV10": -1.73, "optB88-vdW": -1.82, "BEEF-vdW": -1.1}, "energy_per_area_in_rev-vdW-DF2_eV_per_nm²": -6.0, "change_of_work_function_eV": {"rev-vdW-DF2": -1.75, "r²SCAN+rVV10": -1.71, "optB88-vdW": -1.71, "BEEF-vdW": -1.57}, "work_function_of_the_clean_slab_eV": {"rev-vdW-DF2": 5.45, "r²SCAN+rVV10": 5.24, "optB88-vdW": 5.45, "BEEF-vdW": 5.36}, "tilt_of_each_tail_degrees": [8, 13], "thickness_Å": 11.1, "each_molecule's_bonds_to_the_face_Å": ["O–Rh 2.06, O–Rh 2.09", "O–Rh 2.06, O–Rh 2.10"], "packings_relaxed_with_the_potential": 80, "DFT's_other_packings_above_it_eV_per_molecule": [0.07, 0.13]}, {"molecules_per_nm²": 3.22, "area_per_molecule_Å²": 31.1, "molecules_in_the_cell": 1, "k_points": "6×9", "energy_of_the_equation_per_molecule_eV": {"rev-vdW-DF2": -1.35, "r²SCAN+rVV10": -1.58, "optB88-vdW": -1.68, "BEEF-vdW": -0.99}, "energy_per_area_in_rev-vdW-DF2_eV_per_nm²": -4.3, "change_of_work_function_eV": {"rev-vdW-DF2": -1.42, "r²SCAN+rVV10": -1.37, "optB88-vdW": -1.38, "BEEF-vdW": -1.24}, "work_function_of_the_clean_slab_eV": {"rev-vdW-DF2": 5.46, "r²SCAN+rVV10": 5.25, "optB88-vdW": 5.46, "BEEF-vdW": 5.37}, "tilt_of_each_tail_degrees": [41], "thickness_Å": 9.3, "each_molecule's_bonds_to_the_face_Å": ["O–Rh 2.07, O–Rh 2.08"], "packings_relaxed_with_the_potential": 62, "DFT's_other_packings_above_it_eV_per_molecule": [0.0, 0.05]}], "between_the_densities": {"molecules_per_nm²_with_the_lowest_energy_per_molecule": {"rev-vdW-DF2": 4.6, "r²SCAN+rVV10": 4.6, "optB88-vdW": 4.6, "BEEF-vdW": 4.02}, "one_density_is_within_0.05_eV_of_the_lowest_in_every_method": true, "energy_of_each_added_molecule_eV": {"from 3.22 to 4.02 per nm²": {"rev-vdW-DF2": -2.1, "r²SCAN+rVV10": -2.3, "optB88-vdW": -2.4, "BEEF-vdW": -1.6}, "from 4.02 to 4.60 per nm²": {"rev-vdW-DF2": -1.6, "r²SCAN+rVV10": -1.8, "optB88-vdW": -2.2, "BEEF-vdW": 0.0}}, "note": "An added molecule's energy is a small difference between two layers, which magnifies their errors several times."}, "structure_of_one_layer": {"molecules_per_nm²": 4.6, "cell_Å": [[-1.339, 6.959, 0.0], [-5.357, -4.639, 0.0], [0.0, 0.0, 36.0]], "atoms_Å": ["Rh -1.34 3.87 1.00 held", "Rh -5.36 -1.55 3.19 held", "Rh -4.01 -2.33 5.38", "Rh -3.98 3.87 7.56", "Rh -2.68 1.55 1.00 held", "Rh -1.34 0.77 3.19 held", "Rh -0.01 -0.01 5.39", "Rh -5.36 1.54 7.59", "Rh -5.36 1.55 1.00 held", "Rh -4.02 0.77 3.19 held", "Rh -2.68 -0.00 5.34", "Rh -1.38 -0.77 7.56", "Rh -1.34 -0.77 1.00 held", "Rh -1.34 5.41 3.19 held", "Rh -5.35 0.01 5.36", "Rh -4.04 -0.75 7.50", "Rh -4.02 3.87 1.00 held", "Rh -2.68 3.09 3.19 held", "Rh -1.32 2.31 5.36", "Rh -5.36 -3.09 7.59", "Rh -5.36 -3.09 1.00 held", "Rh -5.36 3.09 3.19 held", "Rh -4.02 2.32 5.38", "Rh -2.68 1.55 7.50", "Rh -4.02 -0.77 1.00 held", "Rh -2.68 -1.55 3.19 held", "Rh -2.68 4.64 5.35", "Rh -1.32 3.85 7.49", "O -3.63 3.92 9.62", "C -3.37 5.02 10.21", "O -3.09 6.13 9.62", "C -3.38 5.02 11.69", "C -3.76 6.17 12.40", "C -3.80 6.15 13.78", "C -3.42 5.01 14.50", "C -3.02 3.87 13.79", "C -3.02 3.86 12.40", "C -3.44 5.00 15.98", "C -4.49 5.60 16.69", "C -4.52 5.58 18.08", "C -3.47 4.99 18.79", "C -2.41 4.40 18.10", "C -2.40 4.40 16.71", "H -4.02 7.08 11.84", "H -4.10 7.06 14.33", "H -2.74 2.96 14.33", "H -2.75 2.96 11.84", "H -5.33 6.05 16.14", "H -5.36 6.03 18.61", "H -3.49 4.98 19.89", "H -1.58 3.95 18.65", "H -1.55 3.96 16.18", "O -5.23 -3.24 9.64", "C -4.71 -4.25 10.23", "O -4.18 -5.27 9.64", "C -4.72 -4.26 11.71", "C -5.17 -3.14 12.42", "C -5.19 -3.15 13.81", "C -4.75 -4.27 14.53", "C -4.30 -5.39 13.81", "C -4.28 -5.39 12.42", "C -4.77 -4.28 16.01", "C -5.83 -3.69 16.72", "C -5.85 -3.71 18.11", "C -4.81 -4.30 18.82", "C -3.75 -4.88 18.13", "C -3.73 -4.88 16.74", "H -5.50 -2.26 11.86", "H -5.52 -2.26 14.35", "H -3.99 -6.29 14.35", "H -3.95 -6.27 11.86", "H -6.67 -3.25 16.17", "H -6.70 -3.27 18.64", "H -4.83 -4.31 19.91", "H -2.92 -5.33 18.68", "H -2.88 -5.32 16.21"]}, "run_times": ["rev-vdW-DF2 relaxation of a molecule in VASP, with the learned potential PET-MAD-S choosing the steps, 2 runs (25 atoms): 323 to 347 s each on 32 vCPUs (AMD EPYC).", "single points of a molecule in VASP, in rev-vdW-DF2, optB88-vdW, BEEF-vdW (25 atoms): 504 s on 32 vCPUs (AMD EPYC).", "single points of a molecule in VASP, in r²SCAN+rVV10 (25 atoms): 459 s on 32 vCPUs (AMD EPYC).", "rev-vdW-DF2 relaxation of a molecule in VASP, with the learned potential PET-MAD-S choosing the steps (2 atoms): 160 s on 8 vCPUs (AMD EPYC).", "single points of a molecule in VASP, in rev-vdW-DF2, optB88-vdW, BEEF-vdW (2 atoms): 206 s on 8 vCPUs (AMD EPYC).", "single points of a molecule in VASP, in r²SCAN+rVV10 (2 atoms): 183 s on 8 vCPUs (AMD EPYC).", "search over packings with the learned potential PET-MAD-S and D3, 2 runs (76 to 80 atoms): 355 to 448 s each on 32 vCPUs (AMD EPYC).", "rev-vdW-DF2 relaxation in VASP, with the learned potential PET-MAD-S choosing the steps, 6 runs (76 to 80 atoms): 1,901 to 3,593 s each on 32 vCPUs (AMD EPYC, Intel Xeon).", "rev-vdW-DF2 relaxation in VASP, with the learned potential PET-MAD-S choosing the steps, 12 runs (20 to 44 atoms): 1,240 to 5,932 s each on 16 vCPUs (AMD EPYC, Intel Xeon).", "single points in VASP, in rev-vdW-DF2, optB88-vdW, BEEF-vdW, 4 runs (76 to 80 atoms): 4,784 to 6,588 s each on 32 vCPUs (AMD EPYC, Intel Xeon).", "single points in VASP, in r²SCAN+rVV10, 6 runs (20 to 80 atoms): 3,199 to 12,163 s each on 32 vCPUs (AMD EPYC).", "single points in VASP, in rev-vdW-DF2, with spin, 2 runs (76 to 80 atoms): 1,721 to 1,778 s each on 32 vCPUs (AMD EPYC).", "single points in VASP, in rev-vdW-DF2, optB88-vdW, BEEF-vdW, 6 runs (20 to 44 atoms): 3,075 to 5,978 s each on 16 vCPUs (AMD EPYC, Intel Xeon).", "search over packings with the learned potential PET-MAD-S and D3 (44 atoms): 477 s on 16 vCPUs (AMD EPYC).", "single points in VASP, in rev-vdW-DF2, with spin (44 atoms): 1,842 s on 16 vCPUs (Intel Xeon)."]}